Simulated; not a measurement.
{"material": "Fd-3m PrMg₂(111) on R-3 MgPSe₃(0001)", "family": "metals on semiconductors and insulators", "design": {"substrate": "MgPSe3", "film": "PrMg2", "fit": 1}, "method": "One abrupt interface between two stoichiometric slabs in vacuum, at 0 K, with the film strained to the substrate. Indices are on the axes of each space group's standard setting. Each crystal was relaxed beforehand in r²SCAN+rVV10 in VASP. The learned potential PET-MAD ranked its faces and endings, and with D3 chose the arrangement, and but for magnetic metals and some other magnets set the film's thinning and inner displacements and each slab's far face, which DFT holds as they are. r²SCAN+rVV10 in our DFT code (PAW, 480 eV, dipole correction) relaxed up to 6 Å on each side of the interface, and the same atoms of each slab alone, for up to three pairs of endings. The values are those of the pair with the highest work of separation less the cost of its two cuts, which is the potential's less what the bare slabs gain in DFT. Band edges are those of the unstrained bulk crystals in HSE06, plus any spin–orbit shift from r²SCAN in VASP, lined up by the atoms' potentials in each slab's middle, and followed to the interface along any field there.", "check_against_measurements": {"summary": "The barriers were compared with published measurements on 249 pairs, whatever face was measured and with a pair's two barriers related by its measured gap, and were 0.45 eV off for electrons and 0.53 for holes (root mean square), with the largest misses on wide gaps. Their differences between two substrates under one metal beat predicting none, though for electrons only narrowly without the gaps of over 5 eV, but those between two metals on one substrate didn't: they were 0.44 eV off against 0.38, though 70% of those measured at 0.2 eV or more had the right sign. The works were compared with those of 62 pairs, mostly from liquid drops on ceramics or glass and then raised by 28% (the median by which the solid metals' calculated surface energies exceed their liquids' measured surface tensions), and were 0.76 J/m² too high on average, most of all on nitrides, SiC and diamond, and their differences were worse than predicting none (1.04 against 0.54 J/m²). The dipole is unchecked. Where two metals' barriers were calculated to differ by 0.65 eV or more, the measured difference was typically a third of that, so a ranking of metals is the calculation's, and may not hold in real contacts. The 25 electron barriers that were calculated at 0.6 eV or less, with 1.5 eV or more for holes, were 0.5 eV too low on average. About a fifth of the library was added after this comparison: most of its magnets, ordered alloys and semimetals, every crystal of over 24 atoms, and those with Pr, Nd or a noble gas. Eleven electron barriers with those metals, seven of them Cr's, were then 0.77 eV off, or 0.43 without Cr on BN, which was 2.2 eV too low. Three more were stopped unfinished.", "properties": {"electron barrier": {"bar": "missed, with an error in a change of substrate of 0.63 eV, against a bar of 0.40 and 1.31 for predicting no change", "least_change_taken_as_resolved": "0.65 eV"}, "hole barrier": {"bar": "missed, with an error in a change of substrate of 0.80 eV, against a bar of 0.40 and 1.71 for predicting no change", "least_change_taken_as_resolved": "0.8 eV"}}, "failed": {"a barrier's change between two metals on one substrate": "an error of 0.44 eV, against a bar of 0.40 and 0.38 for predicting no change", "work of separation": "an error in a change of 1.04 J/m², against a bar of 0.45 and 0.54 for predicting no change"}}, "known_limit": "Against measurements of liquid metals on crystals with a gap, this method's works of separation did worse than predicting no change. They are those of ideal, clean faces, and can be many times the measured ones, above all on diamond, SiC and nitrides. Our DFT code often warns that a k-mesh, which is shifted off Γ, lacks the crystal's symmetry. For 107 bulk crystals with that warning, the HSE06 gaps were within 0.1 eV of VASP's. Its effect on the slabs is untested.", "warnings": ["The 4f electrons of Pr are held in the core, as for a trivalent atom, by pslibrary's PAW files with an added f projector that was set by agreement with VASP.", "Nothing tests how far the two crystals would react in time, or whether this interface could be grown. Other faces, endings or oxygen contents can give very different values."], "caution": "Some of these results are doubtful; see the notes after them.", "substrate": {"formula": "MgPSe3", "space_group": "R-3", "lattice_lengths_A": [6.392, 6.392, 20.19], "face": "(0001)", "cells_in_the_ending": 1, "outer_planes_before_relaxing": "Se₃, P at 0.6 Å, Mg₂ at 1.7 Å, P at 2.8 Å", "on_the_relaxed_bare_face": "each element's outermost atom lies at a depth of 0.0 Å for Se, 0.6 Å for P and 1.7 Å for Mg", "hse06_gap_eV": 3.0, "r2scan_rvv10_gap_without_spin_orbit_coupling_eV": 2.45, "spin_orbit_coupling_included": true, "bare_ionisation_energy_eV": 6.61, "bare_electron_affinity_eV": 3.61}, "film": {"formula": "PrMg2", "space_group": "Fd-3m", "lattice_lengths_A": [8.689, 8.689, 8.689], "face": "(111)", "cells_in_the_ending": 1, "outer_planes_before_relaxing": "Pr, Mg at 0.6 Å, Pr at 1.3 Å", "on_the_relaxed_bare_face": "each element's outermost atom lies at a depth of 0.0 Å for Pr and 0.2 Å for Mg", "note": "The lattice lengths are the unstrained crystal's, and the bare levels the strained film's.", "bare_work_function_eV": 3.29}, "fit": "1 cell of PrMg₂(111) on 1 of MgPSe₃(0001), with [1-10] along [1-210], in 35.4 Å² and 48 atoms; the film is strained by +4.0% and +4.0% in the plane and −4.1% along its normal", "values": {"electron_barrier_eV": 1.09, "hole_barrier_eV": 1.91, "work_of_separation_J_per_m2": 2.31, "shortest_distance_across_A": 2.47, "interface_dipole_eV": -1.41}, "standard_errors": {}, "definitions": {"electron_barrier_eV": "The substrate's conduction edge less the Fermi level.", "hole_barrier_eV": "The Fermi level less the substrate's valence edge.", "work_of_separation_J_per_m2": "The energy to part the interface into two relaxed slabs, with the film still strained.", "shortest_distance_across_A": "The shortest distance between an atom of the substrate and one of the film.", "interface_dipole_eV": "How far joining raises the film's levels against the substrate's, from where a common vacuum level puts them."}, "search": ["the learned potential PET-MAD, with D3's dispersion, relaxed 32 placings of 2 pairs of endings, and has a work of separation of 2.40 J/m² for this one", "MgPSe₃ ends, before relaxing and in one cell of its face, in Se₃, P at 0.6 Å, Mg₂ at 1.7 Å, P at 2.8 Å", "PrMg₂ ends, before relaxing and in one cell of its face, in Pr, Mg at 0.6 Å, Pr at 1.3 Å", "the potential has no spin, and was given La in place of Pr"], "other_endings": ["in the same DFT with PrMg₂ ending in Mg₃, Pr at 1.9 Å, Mg at 2.5 Å, which ranks 0.66 J/m² behind: electron barrier 0.99 eV, hole barrier 2.01 eV, dipole −0.90 eV and work of separation 1.66 J/m², with a bare work function of 3.69 eV for PrMg₂ and Mg–Se nearest across (its joined cell's furthest atom, of Se, moved 2.22 Å; less sure, for a rearranged joined cell and the start of a reaction or of mixing)"], "bonding": "shortest distance across 2.47 Å (Mg–Se, the film's atom first); contacts within 1.17 times their covalent radii and 0.7 Å of both atoms' shortest: Mg–Se 5.7 per nm² at 2.47–2.71 Å, Pr–Se 14.1 per nm² at 2.79–3.09 Å, Pr–P 2.8 per nm² at 2.87 Å", "structure": {"cell_A": [[6.392, 0.0, 0.0], [-3.196, 5.535, 0.0], [0.0, 0.0, 46.08]], "symbols": "Se Se Se P Mg Mg P Se Se Se Se Se Se P Mg Mg P Se Se Se Se Se Se P Mg Mg P Se Se Se Mg Mg Mg Pr Mg Pr Mg Mg Mg Pr Mg Pr Mg Mg Mg Pr Mg Pr", "substrate_atoms": 30, "positions_from_the_learned_potential_A": [[4.24, 3.67, 6.84], [4.25, 0.02, 6.84], [1.08, 1.84, 6.84], [3.19, 1.84, 7.44], [-0.0, 3.69, 8.55], [6.39, 0.0, 8.56], [3.2, 1.85, 9.66], [2.15, 0.02, 10.26], [2.13, 3.67, 10.26], [5.3, 1.86, 10.26], [1.04, 1.84, 13.55], [-2.12, 3.72, 13.55], [1.09, 5.51, 13.55], [0.0, 0.0, 14.15], [3.2, 1.85, 15.23], [0.0, 3.69, 15.28], [3.2, 5.54, 16.37], [2.16, 3.7, 16.97], [5.32, 1.82, 16.97], [2.11, 0.02, 16.97], [4.27, 0.47, 19.85], [1.44, 2.82, 21.47], [-1.83, 4.09, 21.06], [0.25, 4.73, 21.41], [-0.07, 0.75, 21.37], [3.24, 3.01, 23.4], [3.56, 0.36, 23.25], [-1.51, 3.24, 25.54], [1.85, 2.23, 25.77], [5.75, 0.06, 23.89], [1.68, 2.51, 39.23], [3.27, 5.27, 39.23], [4.87, 2.5, 39.24], [0.07, 5.27, 37.55], [3.28, 3.42, 36.86], [0.08, 1.59, 36.32], [-1.51, 4.35, 34.45], [3.28, 1.58, 34.46], [1.68, 4.35, 34.45], [0.09, 1.58, 32.77], [0.09, 5.28, 32.05], [3.27, 3.43, 31.35], [4.88, 0.65, 29.56], [0.09, 3.44, 29.67], [1.66, 0.66, 29.66], [3.34, 3.4, 28.03], [-0.11, 1.61, 27.13], [0.37, 5.28, 26.03]], "relaxed_positions_A": [[4.24, 3.67, 6.84], [4.25, 0.02, 6.84], [1.08, 1.84, 6.84], [3.19, 1.84, 7.44], [-0.0, 3.69, 8.55], [6.39, 0.0, 8.56], [3.2, 1.85, 9.66], [2.15, 0.02, 10.26], [2.13, 3.67, 10.26], [5.3, 1.86, 10.26], [1.04, 1.84, 13.55], [-2.12, 3.72, 13.55], [1.09, 5.51, 13.55], [0.0, 0.0, 14.15], [3.2, 1.85, 15.23], [0.0, 3.69, 15.28], [3.2, 5.54, 16.37], [2.16, 3.7, 16.97], [5.32, 1.82, 16.97], [2.11, 0.02, 16.97], [4.24, 0.48, 19.89], [1.43, 2.82, 21.41], [-1.88, 4.11, 21.08], [0.22, 4.72, 21.44], [-0.11, 0.77, 21.45], [3.15, 3.0, 23.43], [3.51, 0.33, 23.3], [-1.52, 3.25, 25.46], [1.84, 2.16, 25.71], [5.69, 0.06, 23.94], [1.64, 2.47, 39.23], [3.23, 5.23, 39.23], [4.83, 2.46, 39.24], [0.03, 5.23, 37.54], [3.24, 3.38, 36.86], [0.04, 1.55, 36.32], [-1.55, 4.31, 34.45], [3.24, 1.54, 34.45], [1.64, 4.31, 34.45], [0.04, 1.54, 32.77], [0.04, 5.24, 32.04], [3.22, 3.36, 31.48], [4.87, 0.61, 29.55], [0.07, 3.39, 29.64], [1.65, 0.63, 29.61], [3.35, 3.38, 27.93], [-0.13, 1.6, 27.09], [0.33, 5.24, 26.11]], "largest_force_eV_per_A": 0.014}, "notes_on_the_results": {"warnings": ["The joined cell has rearranged, moving an atom of Se in MgPSe₃ by 3.0 Å, and another search could end elsewhere.", "The crystals have begun to react or mix, and the values include that. These atoms have lost at least half of their shortest bonds to their own crystal, and are bonded to the other: 1 P of MgPSe₃ (from Se to Pr) and 2 Se of MgPSe₃ (from P to Mg).", "In the joined cell, through much of the slab of MgPSe₃, some distances between neighbours have changed by about 0.6 Å beyond any strain, so it may no longer have the structure that is named."]}, "run_times": ["structure search with the learned potential PET-MAD and D3 (48 atoms): 103 s on 16 vCPUs (Intel Xeon).", "r²SCAN+rVV10 potentials and edges of a bulk crystal in our DFT code (10 atoms): 7 s on 16 vCPUs (AMD EPYC).", "HSE06 band edges of a bulk crystal in our DFT code (10 atoms): 19 s on 16 vCPUs (Intel Xeon).", "r²SCAN+rVV10 relaxation of a slab in our DFT code, 5 runs (18 to 48 atoms): 33 to 426 s each on 16 vCPUs (AMD EPYC, Intel Xeon).", "r²SCAN+rVV10 single point of a slab in our DFT code, 5 runs (18 to 48 atoms): 27 to 162 s each on 16 vCPUs (Intel Xeon)."]}